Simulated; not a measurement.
{"material": "Pm-3m CuAu₃(111) on P-3m1 Hf₂N₂S(0001)", "family": "metals on semiconductors and insulators", "design": {"substrate": "Hf2N2S", "film": "CuAu3", "fit": 1}, "method": "One abrupt interface between two stoichiometric slabs in vacuum, at 0 K, with the film strained to the substrate. Indices are on the axes of each space group's standard setting. Each crystal was relaxed beforehand in r²SCAN+rVV10 in VASP. The learned potential PET-MAD ranked its faces and endings, and with D3 chose the arrangement, and but for magnetic metals and some other magnets set the film's thinning and inner displacements and each slab's far face, which DFT holds as they are. r²SCAN+rVV10 in our DFT code (PAW, 480 eV, dipole correction) relaxed up to 6 Å on each side of the interface, and the same atoms of each slab alone, for up to three pairs of endings. The values are those of the pair with the highest work of separation less the cost of its two cuts, which is the potential's less what the bare slabs gain in DFT. Band edges are those of the unstrained bulk crystals in HSE06, plus any spin–orbit shift from r²SCAN in VASP, lined up by the atoms' potentials in each slab's middle, and followed to the interface along any field there.", "check_against_measurements": {"summary": "The barriers were compared with published measurements on 249 pairs, whatever face was measured and with a pair's two barriers related by its measured gap, and were 0.45 eV off for electrons and 0.53 for holes (root mean square), with the largest misses on wide gaps. Their differences between two substrates under one metal beat predicting none, though for electrons only narrowly without the gaps of over 5 eV, but those between two metals on one substrate didn't: they were 0.44 eV off against 0.38, though 70% of those measured at 0.2 eV or more had the right sign. The works were compared with those of 62 pairs, mostly from liquid drops on ceramics or glass and then raised by 28% (the median by which the solid metals' calculated surface energies exceed their liquids' measured surface tensions), and were 0.76 J/m² too high on average, most of all on nitrides, SiC and diamond, and their differences were worse than predicting none (1.04 against 0.54 J/m²). The dipole is unchecked. Where two metals' barriers were calculated to differ by 0.65 eV or more, the measured difference was typically a third of that, so a ranking of metals is the calculation's, and may not hold in real contacts. The 25 electron barriers that were calculated at 0.6 eV or less, with 1.5 eV or more for holes, were 0.5 eV too low on average. About a fifth of the library was added after this comparison: most of its magnets, ordered alloys and semimetals, every crystal of over 24 atoms, and those with Pr, Nd or a noble gas. Eleven electron barriers with those metals, seven of them Cr's, were then 0.77 eV off, or 0.43 without Cr on BN, which was 2.2 eV too low. Three more were stopped unfinished.", "properties": {"electron barrier": {"bar": "missed, with an error in a change of substrate of 0.63 eV, against a bar of 0.40 and 1.31 for predicting no change", "least_change_taken_as_resolved": "0.65 eV"}, "hole barrier": {"bar": "missed, with an error in a change of substrate of 0.80 eV, against a bar of 0.40 and 1.71 for predicting no change", "least_change_taken_as_resolved": "0.8 eV"}}, "failed": {"a barrier's change between two metals on one substrate": "an error of 0.44 eV, against a bar of 0.40 and 0.38 for predicting no change", "work of separation": "an error in a change of 1.04 J/m², against a bar of 0.45 and 0.54 for predicting no change"}}, "known_limit": "Against measurements of liquid metals on crystals with a gap, this method's works of separation did worse than predicting no change. They are those of ideal, clean faces, and can be many times the measured ones, above all on diamond, SiC and nitrides.", "warnings": ["Nothing tests how far the two crystals would react in time, or whether this interface could be grown. Other faces, endings or oxygen contents can give very different values."], "caution": "Some of these results are doubtful; see the notes after them.", "substrate": {"formula": "Hf2N2S", "space_group": "P-3m1", "lattice_lengths_A": [3.571, 3.571, 6.394], "face": "(0001)", "cells_in_the_ending": 1, "outer_planes_before_relaxing": "N, Hf at 0.4 Å, S at 2.3 Å", "on_the_relaxed_bare_face": "each element's outermost atom lies at a depth of 0.0 Å for N, 0.5 Å for Hf and 2.4 Å for S", "hse06_gap_eV": 1.75, "r2scan_rvv10_gap_without_spin_orbit_coupling_eV": 1.18, "spin_orbit_coupling_included": true, "bare_ionisation_energy_eV": 6.06, "bare_electron_affinity_eV": 4.31}, "film": {"formula": "CuAu3", "space_group": "Pm-3m", "lattice_lengths_A": [3.999, 3.999, 3.999], "face": "(111)", "cells_in_the_ending": 1, "outer_planes_before_relaxing": "CuAu₃, CuAu₃ at 2.3 Å", "on_the_relaxed_bare_face": "each element's outermost atom lies at a depth of 0.0 Å for Au and 0.2 Å for Cu", "note": "The lattice lengths are the unstrained crystal's, and the bare levels the strained film's.", "bare_work_function_eV": 5.31}, "fit": "3 cells of CuAu₃(111) on 7 of Hf₂N₂S(0001), with [1-21] along [5-4-10], in 77.3 Å² and 200 atoms; the film is strained by −3.5% and −3.5% in the plane and +4.3% along its normal", "values": {"electron_barrier_eV": 0.21, "hole_barrier_eV": 1.54, "work_of_separation_J_per_m2": 1.02, "shortest_distance_across_A": 2.12, "interface_dipole_eV": 0.79}, "standard_errors": {"electron_barrier_eV": 0.2, "hole_barrier_eV": 0.2, "interface_dipole_eV": 0.2}, "definitions": {"electron_barrier_eV": "The substrate's conduction edge less the Fermi level.", "hole_barrier_eV": "The Fermi level less the substrate's valence edge.", "work_of_separation_J_per_m2": "The energy to part the interface into two relaxed slabs, with the film still strained.", "shortest_distance_across_A": "The shortest distance between an atom of the substrate and one of the film.", "interface_dipole_eV": "How far joining raises the film's levels against the substrate's, from where a common vacuum level puts them.", "standard_errors": "Rough allowances for tied endings, a field in a slab, charge in r²SCAN's bands or a semimetal's gap on the k-mesh. They aren't statistical, and leave out the method's own error."}, "search": ["the learned potential PET-MAD, with D3's dispersion, relaxed 32 placings, and has a work of separation of 1.01 J/m² for this one", "Hf₂N₂S ends, before relaxing and in one cell of its face, in N, Hf at 0.4 Å, S at 2.3 Å", "CuAu₃ ends, before relaxing and in one cell of its face, in CuAu₃, CuAu₃ at 2.3 Å"], "other_endings": [], "bonding": "shortest distance across 2.12 Å (Cu–N, the film's atom first); contacts within 1.17 times their covalent radii and 0.7 Å of both atoms' shortest: Cu–N 3.9 per nm² at 2.12–2.14 Å, Au–N 3.9 per nm² at 2.35–2.36 Å, Au–Hf 7.8 per nm² at 2.90–3.30 Å", "structure": {"cell_A": [[-1.785, 9.277, 0.0], [-7.142, -6.185, 0.0], [0.0, 0.0, 50.4]], "symbols": "N Hf S Hf N N Hf S Hf N N Hf S Hf N N Hf S Hf N N Hf S Hf N N Hf S Hf N N Hf S Hf N N Hf S Hf N N Hf S Hf N N Hf S Hf N N Hf S Hf N N Hf S Hf N N Hf S Hf N N Hf S Hf N N Hf S Hf N N Hf S Hf N N Hf S Hf N N Hf S Hf N N Hf S Hf N N Hf S Hf N N Hf S Hf N N Hf S Hf N N Hf S Hf N N Hf S Hf N N Hf S Hf N N Hf S Hf N N Hf S Hf N N Hf S Hf N Cu Au Au Au Cu Au Au Au Cu Au Au Au Cu Au Au Au Cu Au Au Au Cu Au Au Au Cu Au Au Au Cu Au Au Au Cu Au Au Au Cu Au Au Au Cu Au Au Au Cu Au Au Au Cu Au Au Au Cu Au Au Au Cu Au Au Au", "substrate_atoms": 140, "positions_from_the_learned_potential_A": [[-5.36, -1.03, 7.2], [-3.57, -2.06, 7.74], [-5.35, -3.09, 9.63], [-5.36, -1.03, 11.51], [-3.57, -2.06, 11.96], [-5.36, -1.03, 13.68], [-3.57, -2.06, 14.13], [-5.36, -3.09, 16.02], [-5.36, -1.03, 17.91], [-3.57, -2.06, 18.36], [-5.36, -1.03, 20.08], [-3.57, -2.06, 20.52], [-5.36, -3.09, 22.42], [-5.36, -1.03, 24.31], [-3.57, -2.06, 24.75], [-5.36, -1.04, 26.48], [-3.57, -2.06, 26.9], [-5.36, -3.1, 28.94], [-5.38, -1.05, 30.76], [-3.53, -1.96, 31.26], [-7.14, 2.06, 7.2], [-5.36, 1.03, 7.74], [-7.14, 0.0, 9.63], [-7.14, 2.06, 11.51], [-5.36, 1.03, 11.96], [-7.14, 2.06, 13.68], [-5.36, 1.03, 14.13], [-7.14, -0.0, 16.02], [-7.14, 2.06, 17.91], [-5.36, 1.03, 18.36], [-7.14, 2.06, 20.08], [-5.36, 1.03, 20.52], [-7.14, -0.0, 22.42], [-7.14, 2.06, 24.31], [-5.36, 1.03, 24.75], [-7.14, 2.05, 26.47], [-5.35, 1.03, 26.9], [-7.13, -0.05, 28.81], [-7.15, 2.02, 30.62], [-5.33, 1.02, 31.1], [-3.57, 2.06, 7.2], [-1.79, 1.03, 7.74], [-3.57, 0.0, 9.63], [-3.57, 2.06, 11.51], [-1.79, 1.03, 11.96], [-3.57, 2.06, 13.68], [-1.79, 1.03, 14.13], [-3.57, -0.0, 16.02], [-3.57, 2.06, 17.91], [-1.79, 1.03, 18.36], [-3.57, 2.06, 20.08], [-1.79, 1.03, 20.52], [-3.57, -0.0, 22.42], [-3.57, 2.06, 24.31], [-1.79, 1.03, 24.75], [-3.57, 2.06, 26.46], [-1.78, 1.04, 26.9], [-3.57, -0.01, 28.79], [-3.57, 2.06, 30.58], [-1.8, 1.05, 31.1], [-5.36, 5.16, 7.2], [-3.57, 4.12, 7.74], [-5.35, 3.1, 9.63], [-5.36, 5.15, 11.51], [-3.57, 4.12, 11.96], [-5.36, 5.15, 13.68], [-3.57, 4.12, 14.13], [-5.36, 3.09, 16.02], [-5.36, 5.15, 17.91], [-3.57, 4.12, 18.36], [-5.36, 5.15, 20.08], [-3.57, 4.12, 20.52], [-5.36, 3.09, 22.42], [-5.36, 5.15, 24.31], [-3.57, 4.12, 24.75], [-5.37, 5.16, 26.48], [-3.58, 4.12, 26.9], [-5.37, 3.1, 28.79], [-5.36, 5.17, 30.76], [-3.59, 4.1, 31.1], [-7.14, -4.12, 7.2], [-7.14, 4.12, 7.74], [-7.14, -6.18, 9.63], [-7.14, -4.12, 11.51], [-7.14, 4.12, 11.96], [-7.14, -4.12, 13.68], [-7.14, 4.12, 14.13], [0.0, 0.0, 16.02], [-7.14, -4.12, 17.91], [-7.14, 4.12, 18.36], [-7.14, -4.12, 20.08], [-7.14, 4.12, 20.52], [0.0, 0.0, 22.42], [-7.14, -4.12, 24.31], [-7.14, 4.12, 24.75], [-7.13, -4.12, 26.48], [-7.14, 4.12, 26.9], [-7.11, -6.15, 28.81], [-7.12, -4.13, 30.76], [-7.08, 4.03, 31.25], [-1.79, 5.16, 7.2], [-7.14, -2.06, 7.74], [-1.78, 3.1, 9.63], [-1.79, 5.15, 11.51], [-7.14, -2.06, 11.96], [-1.79, 5.15, 13.68], [-7.14, -2.06, 14.13], [-1.79, 3.09, 16.02], [-1.79, 5.15, 17.91], [-7.14, -2.06, 18.36], [-1.79, 5.15, 20.08], [-7.14, -2.06, 20.52], [-1.79, 3.09, 22.42], [-1.79, 5.15, 24.31], [-7.14, -2.06, 24.75], [-1.79, 5.16, 26.47], [-7.15, -2.06, 26.9], [-1.77, 3.1, 28.79], [-1.82, 5.17, 30.61], [-7.26, -2.07, 31.26], [-1.79, -1.03, 7.2], [-1.79, 7.22, 7.74], [-3.57, 6.19, 9.63], [-1.79, -1.03, 11.51], [-1.79, 7.22, 11.96], [-1.79, -1.03, 13.68], [-1.79, 7.22, 14.13], [-3.57, 6.18, 16.02], [-1.79, -1.03, 17.91], [-1.79, 7.22, 18.36], [-1.79, -1.03, 20.08], [-1.79, 7.22, 20.52], [-3.57, 6.18, 22.42], [-1.79, -1.03, 24.31], [-1.79, 7.22, 24.75], [-1.78, -1.03, 26.47], [-1.79, 7.22, 26.9], [-3.62, 6.2, 28.8], [-1.76, -1.02, 30.61], [-1.79, 7.21, 31.06], [-5.97, 0.0, 42.96], [-2.39, 3.1, 43.2], [-3.29, 0.51, 43.2], [-5.08, 2.59, 43.2], [-6.56, 3.1, 40.71], [-4.77, 1.04, 40.68], [-3.88, 3.61, 40.68], [-7.46, 0.52, 40.68], [-3.59, 2.07, 38.27], [-7.16, -1.03, 38.27], [-6.26, 1.55, 38.27], [-4.48, -0.51, 38.27], [-5.96, 0.04, 35.91], [-2.37, 3.09, 35.75], [-3.3, 0.51, 35.75], [-5.07, 2.6, 35.75], [-6.66, 3.24, 33.19], [-4.84, 1.1, 33.38], [-5.64, -1.49, 33.63], [-7.45, 0.58, 33.49], [-0.61, 1.03, 42.96], [-4.17, -2.05, 43.2], [-6.86, 4.63, 43.2], [-6.86, -2.57, 43.2], [-1.21, 4.13, 40.71], [-6.56, -4.11, 40.68], [-5.67, -1.55, 40.68], [-2.1, 1.55, 40.68], [-5.37, -3.09, 38.27], [-1.8, 0.0, 38.27], [-0.91, 2.58, 38.27], [-8.05, 3.61, 38.27], [-0.63, 1.02, 35.91], [-4.17, -2.06, 35.95], [-6.86, 4.64, 35.95], [-6.85, -2.57, 35.95], [-1.04, 4.15, 33.21], [-6.61, -4.11, 33.64], [-2.15, 8.76, 33.51], [-2.12, 1.48, 33.37], [-4.18, 5.16, 42.96], [-7.74, 2.07, 43.2], [-1.5, 5.66, 43.2], [-3.29, 7.74, 43.2], [-2.99, -1.02, 40.71], [-2.99, 6.2, 40.68], [-2.1, 8.76, 40.68], [-5.67, 5.68, 40.68], [-1.8, 7.22, 38.27], [-5.37, 4.13, 38.27], [-4.48, 6.7, 38.27], [-2.69, 4.64, 38.27], [-4.15, 5.15, 35.9], [-7.74, 2.07, 35.89], [-1.49, 5.66, 35.88], [-3.29, 7.73, 35.9], [-3.07, -1.17, 33.18], [-2.96, 6.17, 33.49], [-3.8, 3.65, 33.39], [-5.65, 5.64, 33.63]], "relaxed_positions_A": [[-5.36, -1.03, 7.2], [-3.57, -2.06, 7.74], [-5.35, -3.09, 9.63], [-5.36, -1.03, 11.51], [-3.57, -2.06, 11.96], [-5.36, -1.03, 13.68], [-3.57, -2.06, 14.13], [-5.36, -3.09, 16.02], [-5.36, -1.03, 17.91], [-3.57, -2.06, 18.36], [-5.36, -1.03, 20.08], [-3.57, -2.06, 20.52], [-5.36, -3.09, 22.42], [-5.36, -1.03, 24.31], [-3.57, -2.06, 24.75], [-5.36, -1.05, 26.48], [-3.57, -2.05, 26.91], [-5.36, -3.09, 28.97], [-5.39, -1.05, 30.83], [-3.51, -1.95, 31.26], [-7.14, 2.06, 7.2], [-5.36, 1.03, 7.74], [-7.14, 0.0, 9.63], [-7.14, 2.06, 11.51], [-5.36, 1.03, 11.96], [-7.14, 2.06, 13.68], [-5.36, 1.03, 14.13], [-7.14, 0.0, 16.02], [-7.14, 2.06, 17.91], [-5.36, 1.03, 18.36], [-7.14, 2.06, 20.08], [-5.36, 1.03, 20.52], [-7.14, 0.0, 22.42], [-7.14, 2.06, 24.31], [-5.36, 1.03, 24.75], [-7.14, 2.05, 26.47], [-5.35, 1.03, 26.91], [-7.13, -0.05, 28.81], [-7.15, 2.01, 30.63], [-5.33, 1.02, 31.08], [-3.57, 2.06, 7.2], [-1.79, 1.03, 7.74], [-3.57, 0.0, 9.63], [-3.57, 2.06, 11.51], [-1.79, 1.03, 11.96], [-3.57, 2.06, 13.68], [-1.79, 1.03, 14.13], [-3.57, 0.0, 16.02], [-3.57, 2.06, 17.91], [-1.79, 1.03, 18.36], [-3.57, 2.06, 20.08], [-1.79, 1.03, 20.52], [-3.57, 0.0, 22.42], [-3.57, 2.06, 24.31], [-1.79, 1.03, 24.75], [-3.57, 2.06, 26.46], [-1.78, 1.04, 26.91], [-3.56, -0.01, 28.77], [-3.58, 2.06, 30.6], [-1.8, 1.06, 31.08], [-5.36, 5.16, 7.2], [-3.57, 4.12, 7.74], [-5.35, 3.1, 9.63], [-5.36, 5.15, 11.51], [-3.57, 4.12, 11.96], [-5.36, 5.15, 13.68], [-3.57, 4.12, 14.13], [-5.36, 3.09, 16.02], [-5.36, 5.15, 17.91], [-3.57, 4.12, 18.36], [-5.36, 5.15, 20.08], [-3.57, 4.12, 20.52], [-5.36, 3.09, 22.42], [-5.36, 5.15, 24.31], [-3.57, 4.12, 24.75], [-5.37, 5.16, 26.48], [-3.58, 4.12, 26.91], [-5.37, 3.08, 28.77], [-5.36, 5.18, 30.84], [-3.6, 4.1, 31.08], [-7.14, -4.12, 7.2], [-7.14, 4.12, 7.74], [-7.14, -6.18, 9.63], [-7.14, -4.12, 11.51], [-7.14, 4.12, 11.96], [-7.14, -4.12, 13.68], [-7.14, 4.12, 14.13], [0.0, 0.0, 16.02], [-7.14, -4.12, 17.91], [-7.14, 4.12, 18.36], [-7.14, -4.12, 20.08], [-7.14, 4.12, 20.52], [0.0, 0.0, 22.42], [-7.14, -4.12, 24.31], [-7.14, 4.12, 24.75], [-7.13, -4.12, 26.48], [-7.14, 4.11, 26.91], [-7.1, -6.16, 28.81], [-7.12, -4.14, 30.84], [-7.08, 4.01, 31.25], [-1.79, 5.16, 7.2], [-7.14, -2.06, 7.74], [-1.78, 3.1, 9.63], [-1.79, 5.15, 11.51], [-7.14, -2.06, 11.96], [-1.79, 5.15, 13.68], [-7.14, -2.06, 14.13], [-1.79, 3.09, 16.02], [-1.79, 5.15, 17.91], [-7.14, -2.06, 18.36], [-1.79, 5.15, 20.08], [-7.14, -2.06, 20.52], [-1.79, 3.09, 22.42], [-1.79, 5.15, 24.31], [-7.14, -2.06, 24.75], [-1.79, 5.16, 26.47], [-7.15, -2.06, 26.91], [-1.78, 3.1, 28.78], [-1.83, 5.17, 30.62], [-7.28, -2.06, 31.26], [-1.79, -1.03, 7.2], [-1.79, 7.22, 7.74], [-3.57, 6.19, 9.63], [-1.79, -1.03, 11.51], [-1.79, 7.22, 11.96], [-1.79, -1.03, 13.68], [-1.79, 7.22, 14.13], [-3.57, 6.18, 16.02], [-1.79, -1.03, 17.91], [-1.79, 7.22, 18.36], [-1.79, -1.03, 20.08], [-1.79, 7.22, 20.52], [-3.57, 6.18, 22.42], [-1.79, -1.03, 24.31], [-1.79, 7.22, 24.75], [-1.78, -1.03, 26.47], [-1.79, 7.22, 26.91], [-3.62, 6.2, 28.81], [-1.76, -1.01, 30.62], [-1.79, 7.21, 31.07], [-5.99, 0.02, 43.02], [-2.41, 3.12, 43.25], [-3.31, 0.53, 43.25], [-5.11, 2.61, 43.25], [-6.59, 3.12, 40.76], [-4.8, 1.06, 40.74], [-3.91, 3.63, 40.74], [-7.48, 0.54, 40.74], [-3.61, 2.09, 38.33], [-7.18, -1.01, 38.33], [-6.29, 1.57, 38.33], [-4.5, -0.49, 38.33], [-5.95, 0.06, 35.98], [-2.38, 3.11, 35.8], [-3.3, 0.53, 35.81], [-5.07, 2.62, 35.8], [-6.65, 3.24, 33.18], [-4.8, 1.08, 33.38], [-5.64, -1.49, 33.69], [-7.41, 0.6, 33.57], [-0.64, 1.05, 43.02], [-4.2, -2.03, 43.25], [-6.88, 4.65, 43.25], [-6.89, -2.55, 43.25], [-1.23, 4.15, 40.76], [-6.58, -4.09, 40.74], [-5.69, -1.53, 40.74], [-2.13, 1.57, 40.74], [-5.4, -3.07, 38.33], [-1.83, 0.02, 38.33], [-0.93, 2.6, 38.33], [-8.07, 3.63, 38.33], [-0.65, 1.04, 35.99], [-4.17, -2.04, 36.0], [-6.86, 4.66, 36.01], [-6.86, -2.55, 36.01], [-1.03, 4.15, 33.21], [-6.61, -4.12, 33.69], [-2.15, 8.75, 33.57], [-2.1, 1.49, 33.38], [-4.21, 5.18, 43.02], [-7.77, 2.09, 43.25], [-1.53, 5.68, 43.25], [-3.32, 7.76, 43.25], [-3.02, -1.0, 40.76], [-3.01, 6.22, 40.74], [-2.12, 8.78, 40.74], [-5.7, 5.7, 40.74], [-1.83, 7.24, 38.33], [-5.4, 4.15, 38.33], [-4.5, 6.72, 38.33], [-2.72, 4.66, 38.33], [-4.14, 5.15, 35.98], [-7.74, 2.1, 35.95], [-1.49, 5.69, 35.96], [-3.3, 7.74, 35.95], [-3.04, -1.19, 33.2], [-2.93, 6.14, 33.58], [-3.8, 3.63, 33.37], [-5.63, 5.62, 33.69]], "largest_force_eV_per_A": 0.07}, "notes_on_the_results": {"warnings": ["The Fermi level has reached r²SCAN's own conduction band, whose carriers hold it back, so the barriers are less sure. The edges are read just behind the relaxed atoms."]}, "run_times": ["structure search with the learned potential PET-MAD and D3 (200 atoms): 234 s on 16 vCPUs (Intel Xeon).", "r²SCAN+rVV10 potentials and edges of a bulk crystal in our DFT code (5 atoms): 5 s on 16 vCPUs (AMD EPYC).", "HSE06 band edges of a bulk crystal in our DFT code (5 atoms): 7 s on 16 vCPUs (AMD EPYC).", "r²SCAN+rVV10 relaxation of a slab in our DFT code, 3 runs (60 to 200 atoms): 123 to 918 s each on 16 vCPUs (Intel Xeon).", "r²SCAN+rVV10 single point of a slab in our DFT code (200 atoms): 594 s on 60 vCPUs (Intel Xeon).", "r²SCAN+rVV10 single point of a slab in our DFT code, 2 runs (60 to 140 atoms): 138 to 819 s each on 16 vCPUs (Intel Xeon)."]}